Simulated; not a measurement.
{"series": "Competing phases: a (110) superlattice of rutile TiO₂ and another oxide, with 3 and 1 planes of cations in turn, stress-free", "what_changes": "that oxide", "about": "These values are gathered from the members' own records, and the series may have further members that aren't given here. A pair of members is compared in the methods that have both. The methods disagree on it if two put it in opposite orders, each by more than any stated margin, and it's otherwise too close to tell if one is within that margin. Signs are counted likewise. A percentage is null where the mean size is within the margin. Agreement between methods doesn't show that they're right.", "quantities": [{"quantity": "its energy over the compounds into which it could split, in meV per formula unit", "methods_and_checks": ["DFT in VASP at 0 K, in small ordered cells, from structures that the learned potential PET-MAD proposed. Each functional has its own relaxations, but for HSE06, which is on the r²SCAN+rVV10 structures. For such cells it has no check against measurements."], "members": [{"member": "GeO₂", "r²SCAN+rVV10": 27.0, "PBEsol": 16.5, "LDA": 18.5, "HSE06": 27.4}, {"member": "SnO₂", "r²SCAN+rVV10": 78.5, "PBEsol": 82.0, "LDA": 91.6, "HSE06": 76.2}], "agreement": {"margin": 1.5, "all methods": {"on_each_member's_sign": {"agree": 2, "disagree": 0}, "on_each_pair's_order": {"agree": 1, "disagree": 0}}, "PBEsol against r²SCAN+rVV10": {"on_each_member's_sign": {"agree": 2, "disagree": 0}, "on_each_pair's_order": {"agree": 1, "disagree": 0}, "mean_difference": -3.5, "mean_absolute_difference_as_percent_of_the_mean_size": 13.3, "mean_absolute_difference_in_changes_between_members_as_percent_of_their_mean_size": 27.2}, "LDA against r²SCAN+rVV10": {"on_each_member's_sign": {"agree": 2, "disagree": 0}, "on_each_pair's_order": {"agree": 1, "disagree": 0}, "mean_difference": 2.3, "mean_absolute_difference_as_percent_of_the_mean_size": 20.5, "mean_absolute_difference_in_changes_between_members_as_percent_of_their_mean_size": 41.9}, "HSE06 against r²SCAN+rVV10": {"on_each_member's_sign": {"agree": 2, "disagree": 0}, "on_each_pair's_order": {"agree": 1, "disagree": 0}, "mean_difference": -0.95, "mean_absolute_difference_as_percent_of_the_mean_size": 2.6, "mean_absolute_difference_in_changes_between_members_as_percent_of_their_mean_size": 5.2}}}]}